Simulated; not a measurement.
{"material": "C2/m Sr₂Ru₃O₁₀(110) on Fm-3m NaI(100)", "family": "metals on semiconductors and insulators", "design": {"substrate": "NaI", "film": "Sr2Ru3O10", "fit": 1}, "method": "One abrupt interface between two stoichiometric slabs in vacuum, at 0 K, with the film strained to the substrate. Indices are on the axes of each space group's standard setting. Each crystal was relaxed beforehand in r²SCAN+rVV10 in VASP. The learned potential PET-MAD ranked its faces and endings, and with D3 chose the arrangement, and but for magnetic metals and some other magnets set the film's thinning and inner displacements and each slab's far face, which DFT holds as they are. r²SCAN+rVV10 in our DFT code (PAW, 480 eV, dipole correction) relaxed up to 6 Å on each side of the interface, and the same atoms of each slab alone, for up to three pairs of endings. The values are those of the pair with the highest work of separation less the cost of its two cuts, which is the potential's less what the bare slabs gain in DFT. Band edges are those of the unstrained bulk crystals in HSE06, plus any spin–orbit shift from r²SCAN in VASP, lined up by the atoms' potentials in each slab's middle, and followed to the interface along any field there.", "check_against_measurements": {"summary": "The barriers were compared with published measurements on 249 pairs, whatever face was measured and with a pair's two barriers related by its measured gap, and were 0.45 eV off for electrons and 0.53 for holes (root mean square), with the largest misses on wide gaps. Their differences between two substrates under one metal beat predicting none, though for electrons only narrowly without the gaps of over 5 eV, but those between two metals on one substrate didn't: they were 0.44 eV off against 0.38, though 70% of those measured at 0.2 eV or more had the right sign. The works were compared with those of 62 pairs, mostly from liquid drops on ceramics or glass and then raised by 28% (the median by which the solid metals' calculated surface energies exceed their liquids' measured surface tensions), and were 0.76 J/m² too high on average, most of all on nitrides, SiC and diamond, and their differences were worse than predicting none (1.04 against 0.54 J/m²). The dipole is unchecked. Where two metals' barriers were calculated to differ by 0.65 eV or more, the measured difference was typically a third of that, so a ranking of metals is the calculation's, and may not hold in real contacts. The 25 electron barriers that were calculated at 0.6 eV or less, with 1.5 eV or more for holes, were 0.5 eV too low on average. About a fifth of the library was added after this comparison: most of its magnets, ordered alloys and semimetals, every crystal of over 24 atoms, and those with Pr, Nd or a noble gas. Eleven electron barriers with those metals, seven of them Cr's, were then 0.77 eV off, or 0.43 without Cr on BN, which was 2.2 eV too low. Three more were stopped unfinished.", "properties": {"electron barrier": {"bar": "missed, with an error in a change of substrate of 0.63 eV, against a bar of 0.40 and 1.31 for predicting no change", "least_change_taken_as_resolved": "0.65 eV"}, "hole barrier": {"bar": "missed, with an error in a change of substrate of 0.80 eV, against a bar of 0.40 and 1.71 for predicting no change", "least_change_taken_as_resolved": "0.8 eV"}}, "failed": {"a barrier's change between two metals on one substrate": "an error of 0.44 eV, against a bar of 0.40 and 0.38 for predicting no change", "work of separation": "an error in a change of 1.04 J/m², against a bar of 0.45 and 0.54 for predicting no change"}}, "known_limit": "Against measurements of liquid metals on crystals with a gap, this method's works of separation did worse than predicting no change. They are those of ideal, clean faces, and can be many times the measured ones, above all on diamond, SiC and nitrides. Our DFT code often warns that a k-mesh, which is shifted off Γ, lacks the crystal's symmetry. For 107 bulk crystals with that warning, the HSE06 gaps were within 0.1 eV of VASP's. Its effect on the slabs is untested.", "warnings": ["Nothing tests how far the two crystals would react in time, or whether this interface could be grown. Other faces, endings or oxygen contents can give very different values."], "caution": "Some of these results are doubtful; see the notes after them.", "substrate": {"formula": "NaI", "space_group": "Fm-3m", "lattice_lengths_A": [6.381, 6.381, 6.381], "face": "(100)", "cells_in_the_ending": 1, "outer_planes_before_relaxing": "NaI, NaI at 3.2 Å", "on_the_relaxed_bare_face": "each element's outermost atom lies at a depth of 0.0 Å for I and 0.2 Å for Na", "hse06_gap_eV": 4.47, "r2scan_rvv10_gap_without_spin_orbit_coupling_eV": 4.49, "spin_orbit_coupling_included": true, "bare_ionisation_energy_eV": 6.15, "bare_electron_affinity_eV": 1.68}, "film": {"formula": "Sr2Ru3O10", "space_group": "C2/m", "lattice_lengths_A": [11.014, 5.528, 6.541], "face": "(110)", "cells_in_the_ending": 1, "outer_planes_before_relaxing": "O, Sr at 0.3 Å, RuO₂ at 0.7 Å, O₂ at 1.1 Å", "on_the_relaxed_bare_face": "each element's outermost atom lies at a depth of 0.0 Å for O, 1.2 Å for Ru and 2.0 Å for Sr", "note": "The lattice lengths are the unstrained crystal's, and the bare levels the strained film's.", "bare_work_function_eV": 5.8}, "fit": "3 cells of Sr₂Ru₃O₁₀(110) on 6 of NaI(100), with [1-1-2] along [01-3], in 122.1 Å² and 207 atoms; the film is strained by +2.8% and +0.6% in the plane and −0.8% along its normal", "values": {"electron_barrier_eV": 3.75, "hole_barrier_eV": 0.72, "work_of_separation_J_per_m2": 0.46, "shortest_distance_across_A": 2.27, "interface_dipole_eV": 0.38}, "standard_errors": {}, "definitions": {"electron_barrier_eV": "The substrate's conduction edge less the Fermi level.", "hole_barrier_eV": "The Fermi level less the substrate's valence edge.", "work_of_separation_J_per_m2": "The energy to part the interface into two relaxed slabs, with the film still strained.", "shortest_distance_across_A": "The shortest distance between an atom of the substrate and one of the film.", "interface_dipole_eV": "How far joining raises the film's levels against the substrate's, from where a common vacuum level puts them."}, "search": ["the learned potential PET-MAD, with D3's dispersion, relaxed 32 placings, and has a work of separation of 0.44 J/m² for this one", "NaI ends, before relaxing and in one cell of its face, in NaI, NaI at 3.2 Å", "Sr₂Ru₃O₁₀ ends, before relaxing and in one cell of its face, in O, Sr at 0.3 Å, RuO₂ at 0.7 Å, O₂ at 1.1 Å"], "other_endings": [], "bonding": "shortest distance across 2.27 Å (O–Na, the film's atom first); contacts within 1.17 times their covalent radii and 0.7 Å of both atoms' shortest: O–Na 9.8 per nm² at 2.27–2.70 Å, Ru–I 1.6 per nm² at 2.95–3.10 Å, Sr–I 4.1 per nm² at 3.43–3.69 Å", "structure": {"cell_A": [[4.512, 9.024, 0.0], [-9.024, 9.024, 0.0], [0.0, 0.0, 46.08]], "symbols": "Na I Na I Na I Na I Na I Na I Na I Na I Na I Na I Na I Na I Na I Na I Na I Na I Na I Na I Na I Na I Na I Na I Na I Na I Na I Na I Na I Na I Na I Na I Na I Na I Na I Na I Na I Na I O Sr O O Ru O O Ru O O Ru O O Sr O O Sr O O Ru O O Ru O O Ru O O Sr O O Sr O O Ru O O Ru O O Ru O O Sr O O Sr O O Ru O O Ru O O Ru O O Sr O O Sr O O Ru O O Ru O O Ru O O Sr O O Sr O O Ru O O Ru O O Ru O O Sr O O Sr O O Ru O O Ru O O Ru O O Sr O O Sr O O Ru O O Ru O O Ru O O Sr O O Sr O O Ru O O Ru O O Ru O O Sr O", "substrate_atoms": 72, "positions_from_the_learned_potential_A": [[-2.25, 6.77, 7.01], [-4.51, 4.51, 6.83], [-4.5, 4.52, 10.04], [-2.25, 6.77, 10.11], [-2.26, 6.77, 13.26], [-4.51, 4.51, 13.26], [-4.51, 4.51, 16.46], [-2.26, 6.77, 16.46], [-2.27, 6.75, 19.6], [-4.47, 4.47, 19.72], [-4.11, 5.92, 24.45], [-2.11, 7.05, 22.66], [-2.25, 11.28, 7.01], [-4.51, 9.02, 6.83], [-4.5, 9.03, 10.04], [-2.25, 11.28, 10.11], [-2.26, 11.28, 13.26], [-4.51, 9.02, 13.26], [-4.51, 9.02, 16.46], [-2.26, 11.28, 16.46], [-2.36, 11.34, 19.66], [-4.6, 8.93, 19.55], [-4.68, 8.6, 22.62], [-2.61, 11.07, 22.71], [-6.76, 6.77, 7.01], [-4.51, 13.53, 6.83], [-4.5, 13.54, 10.04], [-6.77, 6.77, 10.11], [-2.26, 15.79, 13.26], [-4.51, 13.54, 13.26], [-4.51, 13.54, 16.46], [-2.26, 15.79, 16.46], [-2.34, 15.62, 19.74], [-4.64, 13.5, 19.63], [-4.94, 12.92, 24.25], [-2.62, 15.2, 22.92], [-6.76, 11.28, 7.01], [-9.02, 9.02, 6.83], [-9.01, 9.03, 10.04], [-6.77, 11.28, 10.11], [-6.77, 11.28, 13.26], [0.0, 0.0, 13.26], [0.0, 0.0, 16.46], [-6.77, 11.28, 16.46], [-6.77, 11.23, 19.67], [-9.0, 9.01, 19.67], [-4.54, 17.61, 23.62], [-6.73, 10.69, 23.06], [2.26, 6.77, 7.01], [0.01, 4.51, 6.83], [0.01, 4.52, 10.04], [2.26, 6.77, 10.11], [2.26, 6.77, 13.26], [0.0, 4.51, 13.26], [0.0, 4.51, 16.46], [2.26, 6.77, 16.46], [2.3, 6.86, 19.67], [0.12, 4.61, 19.65], [0.16, 5.04, 22.91], [1.72, 7.57, 22.9], [-2.25, 2.26, 7.01], [0.01, 9.02, 6.83], [0.01, 9.03, 10.04], [-2.25, 2.26, 10.11], [2.26, 11.28, 13.26], [0.0, 9.02, 13.26], [0.0, 9.02, 16.46], [2.26, 11.28, 16.46], [-2.09, 2.36, 19.63], [0.01, 9.14, 19.54], [0.27, 10.29, 22.38], [-1.52, 2.53, 22.83], [-7.69, 9.78, 39.25], [-6.16, 12.07, 37.12], [2.01, 6.82, 37.85], [-1.65, 5.03, 37.84], [0.08, 5.91, 37.83], [-4.71, 14.22, 37.14], [0.89, 4.28, 37.47], [-5.5, 15.77, 36.74], [-7.62, 9.64, 36.1], [-4.62, 11.1, 35.56], [0.7, 4.83, 35.46], [2.44, 5.55, 35.55], [-0.91, 3.93, 35.5], [-0.53, 1.4, 34.87], [1.48, 3.19, 34.76], [0.63, 5.24, 33.61], [2.76, 6.97, 33.3], [-5.88, 13.5, 32.94], [-0.46, 2.82, 32.88], [1.36, 3.61, 32.83], [-3.66, 12.16, 32.6], [-6.88, 10.92, 32.42], [-4.39, 13.61, 31.72], [1.1, 4.27, 31.03], [-5.16, 15.04, 30.85], [-7.13, 11.58, 30.61], [-5.31, 12.36, 30.56], [0.1, 1.69, 30.49], [-1.03, 5.21, 30.14], [-6.44, 9.95, 29.85], [-7.23, 12.0, 28.73], [-5.29, 13.78, 28.49], [-4.74, 11.23, 28.08], [-8.3, 9.61, 28.0], [-6.5, 10.37, 27.98], [-1.05, 3.98, 27.7], [1.74, 5.67, 27.38], [4.19, 8.44, 26.79], [-6.71, 11.09, 26.22], [-3.96, 13.07, 26.31], [1.56, 6.41, 25.61], [3.33, 7.22, 25.62], [-0.38, 5.53, 25.47], [0.21, 3.12, 25.73], [1.95, 4.9, 24.72], [-0.17, 6.77, 39.25], [1.36, 9.06, 37.12], [0.5, 12.83, 37.85], [-3.15, 11.05, 37.84], [-1.42, 11.92, 37.83], [-1.7, 2.19, 37.14], [-0.61, 10.3, 37.47], [-2.49, 3.74, 36.74], [-0.1, 6.63, 36.1], [2.9, 8.09, 35.56], [-0.8, 10.85, 35.46], [0.94, 11.56, 35.55], [-2.42, 9.95, 35.5], [-2.03, 7.42, 34.87], [-0.03, 9.21, 34.76], [-0.87, 11.26, 33.61], [-3.26, 3.96, 33.3], [1.64, 10.49, 32.94], [-1.97, 8.83, 32.88], [-0.15, 9.63, 32.83], [3.86, 9.16, 32.6], [0.64, 7.91, 32.42], [-1.38, 1.58, 31.72], [-0.4, 10.29, 31.03], [-2.15, 3.01, 30.85], [0.39, 8.57, 30.61], [2.21, 9.35, 30.56], [-1.41, 7.71, 30.49], [-2.54, 11.22, 30.14], [1.03, 6.96, 29.78], [0.25, 8.98, 28.74], [2.56, 10.74, 28.54], [2.66, 8.29, 27.97], [-0.86, 6.61, 27.91], [0.94, 7.41, 27.91], [-2.58, 9.88, 27.71], [0.45, 11.54, 27.6], [-1.77, 5.4, 26.73], [0.64, 8.03, 26.07], [3.48, 9.99, 26.18], [0.16, 12.08, 25.85], [-2.72, 4.06, 25.61], [-1.74, 11.41, 25.74], [-1.62, 8.97, 25.53], [0.44, 10.9, 24.62], [-1.67, 12.79, 39.25], [-4.65, 6.05, 37.12], [-5.51, 9.82, 37.85], [-4.66, 17.06, 37.84], [-7.44, 8.92, 37.83], [-3.2, 8.21, 37.14], [-6.63, 7.29, 37.47], [-4.0, 9.75, 36.74], [-1.61, 12.64, 36.1], [-3.11, 5.09, 35.56], [-6.82, 7.84, 35.46], [-5.08, 8.55, 35.55], [-3.92, 15.96, 35.5], [-3.54, 13.43, 34.87], [-6.04, 6.2, 34.76], [-6.89, 8.25, 33.61], [-4.76, 9.97, 33.3], [-4.38, 7.48, 32.94], [-3.47, 14.85, 32.88], [-6.16, 6.62, 32.83], [-2.15, 6.15, 32.6], [-0.87, 13.93, 32.42], [-2.88, 7.6, 31.72], [-6.42, 7.28, 31.03], [-3.65, 9.02, 30.85], [-1.11, 14.59, 30.61], [-3.8, 6.34, 30.56], [-2.91, 13.72, 30.49], [-4.04, 17.24, 30.14], [-0.4, 12.95, 29.92], [-5.73, 5.93, 28.68], [-3.62, 7.74, 28.52], [-3.26, 5.14, 28.08], [-2.15, 12.48, 28.04], [-0.41, 13.31, 28.05], [-4.14, 16.06, 27.86], [-5.69, 8.6, 27.44], [-3.26, 11.44, 26.85], [-0.64, 13.78, 26.07], [-2.8, 6.81, 26.18], [-5.94, 9.4, 25.7], [-4.21, 10.32, 25.63], [-7.79, 8.53, 25.62], [-2.44, 15.32, 26.35], [-5.27, 8.0, 24.83]], "relaxed_positions_A": [[-2.25, 6.77, 7.01], [-4.51, 4.51, 6.83], [-4.5, 4.52, 10.04], [-2.25, 6.77, 10.11], [-2.26, 6.77, 13.26], [-4.51, 4.51, 13.26], [-4.51, 4.51, 16.46], [-2.26, 6.77, 16.46], [-2.27, 6.75, 19.59], [-4.48, 4.43, 19.76], [-4.11, 5.97, 24.54], [-2.16, 7.05, 22.69], [-2.25, 11.28, 7.01], [-4.51, 9.02, 6.83], [-4.5, 9.03, 10.04], [-2.25, 11.28, 10.11], [-2.26, 11.28, 13.26], [-4.51, 9.02, 13.26], [-4.51, 9.02, 16.46], [-2.26, 11.28, 16.46], [-2.37, 11.32, 19.62], [-4.6, 8.93, 19.57], [-4.7, 8.68, 22.62], [-2.64, 11.13, 22.75], [-6.76, 6.77, 7.01], [-4.51, 13.53, 6.83], [-4.5, 13.54, 10.04], [-6.77, 6.77, 10.11], [-2.26, 15.79, 13.26], [-4.51, 13.54, 13.26], [-4.51, 13.54, 16.46], [-2.26, 15.79, 16.46], [-2.31, 15.64, 19.7], [-4.62, 13.52, 19.69], [-4.9, 13.0, 24.3], [-2.6, 15.26, 23.05], [-6.76, 11.28, 7.01], [-9.02, 9.02, 6.83], [-9.01, 9.03, 10.04], [-6.77, 11.28, 10.11], [-6.77, 11.28, 13.26], [0.0, 0.0, 13.26], [0.0, 0.0, 16.46], [-6.77, 11.28, 16.46], [-6.77, 11.24, 19.65], [-9.0, 9.01, 19.77], [-4.55, 17.69, 23.67], [-6.77, 10.78, 23.12], [2.26, 6.77, 7.01], [0.01, 4.51, 6.83], [0.01, 4.52, 10.04], [2.26, 6.77, 10.11], [2.26, 6.77, 13.26], [0.0, 4.51, 13.26], [0.0, 4.51, 16.46], [2.26, 6.77, 16.46], [2.29, 6.85, 19.65], [0.1, 4.59, 19.73], [0.19, 5.07, 22.98], [1.67, 7.66, 22.98], [-2.25, 2.26, 7.01], [0.01, 9.02, 6.83], [0.01, 9.03, 10.04], [-2.25, 2.26, 10.11], [2.26, 11.28, 13.26], [0.0, 9.02, 13.26], [0.0, 9.02, 16.46], [2.26, 11.28, 16.46], [-2.1, 2.34, 19.59], [0.02, 9.11, 19.55], [0.23, 10.4, 22.32], [-1.56, 2.6, 23.0], [-7.7, 9.8, 39.29], [-6.16, 12.09, 37.16], [2.0, 6.84, 37.9], [-1.66, 5.05, 37.88], [0.07, 5.93, 37.87], [-4.72, 14.24, 37.18], [0.88, 4.3, 37.51], [-5.51, 15.79, 36.78], [-7.63, 9.65, 36.14], [-4.63, 11.12, 35.6], [0.69, 4.85, 35.5], [2.43, 5.56, 35.59], [-0.92, 3.95, 35.54], [-0.54, 1.42, 34.91], [1.47, 3.21, 34.8], [0.62, 5.26, 33.65], [2.75, 6.98, 33.34], [-5.89, 13.52, 32.99], [-0.47, 2.83, 32.92], [1.35, 3.63, 32.87], [-3.67, 12.18, 32.64], [-6.89, 10.94, 32.46], [-4.4, 13.63, 31.76], [1.09, 4.29, 31.07], [-5.17, 15.06, 30.89], [-7.14, 11.6, 30.66], [-5.32, 12.38, 30.6], [0.09, 1.71, 30.54], [-1.04, 5.23, 30.18], [-6.43, 9.96, 29.89], [-7.24, 11.99, 28.76], [-5.28, 13.77, 28.54], [-4.77, 11.2, 28.09], [-8.35, 9.66, 28.04], [-6.51, 10.32, 28.05], [-1.12, 4.0, 27.78], [1.73, 5.65, 27.43], [4.12, 8.44, 26.81], [-6.66, 11.07, 26.27], [-3.89, 13.07, 26.39], [1.54, 6.43, 25.67], [3.32, 7.22, 25.64], [-0.4, 5.52, 25.5], [0.3, 3.16, 25.91], [1.95, 4.92, 24.8], [-0.18, 6.79, 39.29], [1.36, 9.08, 37.16], [0.49, 12.85, 37.9], [-3.16, 11.07, 37.88], [-1.43, 11.94, 37.87], [-1.71, 2.21, 37.18], [-0.62, 10.32, 37.51], [-2.5, 3.76, 36.78], [-0.11, 6.65, 36.14], [2.89, 8.11, 35.6], [-0.81, 10.87, 35.5], [0.93, 11.58, 35.59], [-2.43, 9.97, 35.54], [-2.04, 7.44, 34.91], [-0.03, 9.23, 34.8], [-0.88, 11.27, 33.65], [-3.26, 3.98, 33.34], [1.63, 10.51, 32.99], [-1.98, 8.85, 32.92], [-0.16, 9.65, 32.87], [3.85, 9.18, 32.64], [0.63, 7.93, 32.46], [-1.39, 1.6, 31.76], [-0.41, 10.31, 31.07], [-2.16, 3.03, 30.89], [0.38, 8.59, 30.66], [2.2, 9.37, 30.6], [-1.41, 7.73, 30.54], [-2.55, 11.24, 30.18], [1.06, 6.97, 29.83], [0.25, 8.98, 28.79], [2.54, 10.77, 28.58], [2.6, 8.32, 27.91], [-0.84, 6.6, 27.92], [0.92, 7.39, 27.97], [-2.52, 9.94, 27.82], [0.45, 11.58, 27.59], [-1.8, 5.42, 26.75], [0.61, 8.03, 26.1], [3.58, 10.02, 26.15], [0.13, 12.1, 25.82], [-2.75, 4.09, 25.66], [-1.72, 11.4, 25.77], [-1.65, 8.97, 25.53], [0.49, 11.03, 24.53], [-1.68, 12.81, 39.29], [-4.66, 6.07, 37.16], [-5.52, 9.84, 37.9], [-4.67, 17.08, 37.88], [-7.45, 8.93, 37.87], [-3.21, 8.22, 37.18], [-6.64, 7.31, 37.51], [-4.01, 9.77, 36.78], [-1.62, 12.66, 36.14], [-3.12, 5.1, 35.6], [-6.83, 7.86, 35.5], [-5.09, 8.57, 35.59], [-3.93, 15.98, 35.54], [-3.55, 13.45, 34.91], [-6.05, 6.22, 34.8], [-6.9, 8.27, 33.65], [-4.77, 9.99, 33.34], [-4.39, 7.5, 32.99], [-3.48, 14.87, 32.92], [-6.17, 6.64, 32.87], [-2.16, 6.17, 32.64], [-0.88, 13.95, 32.46], [-2.89, 7.61, 31.76], [-6.43, 7.3, 31.07], [-3.66, 9.04, 30.89], [-1.12, 14.61, 30.66], [-3.81, 6.36, 30.6], [-2.92, 13.74, 30.54], [-4.05, 17.26, 30.18], [-0.37, 12.98, 29.96], [-5.75, 5.92, 28.72], [-3.63, 7.78, 28.57], [-3.32, 5.18, 28.08], [-2.13, 12.49, 28.09], [-0.43, 13.3, 28.09], [-4.17, 16.11, 27.92], [-5.75, 8.52, 27.5], [-3.31, 11.4, 26.88], [-0.69, 13.78, 26.12], [-2.81, 6.85, 26.25], [-5.99, 9.36, 25.77], [-4.17, 10.26, 25.69], [-7.79, 8.52, 25.65], [-2.46, 15.34, 26.48], [-5.26, 8.04, 24.83]], "largest_force_eV_per_A": 0.104}, "notes_on_the_results": {"warnings": ["The joined cell has rearranged, moving an atom of Na in NaI by 2.3 Å and an atom of Sr in Sr₂Ru₃O₁₀ by 1.3 Å, and another search could end elsewhere.", "The crystals have begun to react or mix, and the values include that. These atoms have lost at least half of their shortest bonds to their own crystal, and are bonded to the other: 1 Na of NaI (from I to O).", "Alone, the slab of Sr₂Ru₃O₁₀ has rearranged, moving an atom of Sr by 1.2 Å. Its bare levels are that slab's, and the work is measured against it."]}, "run_times": ["structure search with the learned potential PET-MAD and D3 (207 atoms): 547 s on 16 vCPUs (Intel Xeon).", "r²SCAN+rVV10 potentials and edges of a bulk crystal in our DFT code (2 atoms): 7 s on 16 vCPUs (Intel Xeon).", "HSE06 band edges of a bulk crystal in our DFT code (2 atoms): 5 s on 16 vCPUs (AMD EPYC).", "r²SCAN+rVV10 relaxation of a slab in our DFT code, 3 runs (72 to 207 atoms): 35 to 1,377 s each on 16 vCPUs (AMD EPYC).", "r²SCAN+rVV10 single point of a slab in our DFT code (207 atoms): 348 s on 60 vCPUs (AMD EPYC).", "r²SCAN+rVV10 single point of a slab in our DFT code, 2 runs (72 to 135 atoms): 63 to 291 s each on 16 vCPUs (AMD EPYC, Intel Xeon)."]}